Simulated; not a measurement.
{"material": "P6₃/mmc Ta₂GaC(0001) on P2₁/m V₂O₅(001)", "family": "metals on semiconductors and insulators", "design": {"substrate": "V2O5", "film": "Ta2GaC", "fit": 1}, "method": "One abrupt interface between two stoichiometric slabs in vacuum, at 0 K, with the film strained to the substrate. Each crystal was relaxed beforehand in r²SCAN+rVV10 in VASP. The learned potential PET-MAD ranked its faces and endings, and with D3 chose the arrangement, and but for a ferromagnet set the film's thinning and inner displacements and each slab's far face, which DFT holds as they are. r²SCAN+rVV10 in our DFT code (PAW, 480 eV, dipole correction) relaxed up to 6 Å on each side of the interface, and the same atoms of each slab alone, for up to three pairs of endings. The values are those of the pair with the highest work of separation less what its two cuts cost in the potential. Band edges are those of the unstrained bulk crystals in HSE06, plus any spin–orbit shift from r²SCAN in VASP, lined up by the atoms' potentials in each slab's middle, and followed to the interface along any field there.", "check_against_measurements": {"summary": "The barriers were compared with published measurements on 249 pairs, whatever face was measured and with a pair's two barriers related by its measured gap, and were 0.45 eV off for electrons and 0.53 for holes (root mean square), with the largest misses on wide gaps. Their differences between two substrates under one metal beat predicting none, though for electrons only narrowly without the gaps of over 5 eV, but those between two metals on one substrate didn't: they were 0.44 eV off against 0.38, though 70% of those measured at 0.2 eV or more had the right sign. The works were compared with those of 62 pairs, mostly from liquid drops on ceramics or glass and then raised by 28% (the median by which the solid metals' calculated surface energies exceed their liquids' measured surface tensions), and were 0.76 J/m² too high on average, most of all on nitrides, SiC and diamond, and their differences were worse than predicting none (1.04 against 0.54 J/m²). The dipole is unchecked. Where two metals' barriers were calculated to differ by 0.65 eV or more, the measured difference was typically a third of that, so a ranking of metals is the calculation's, and may not hold in real contacts. The 25 electron barriers that were calculated at 0.6 eV or less, with 1.5 eV or more for holes, were 0.5 eV too low on average. About a fifth of the library was added after this comparison: most of its magnets, ordered alloys and semimetals, every crystal of over 24 atoms, and those with Pr, Nd or a noble gas. Eleven electron barriers with those metals, seven of them Cr's, were then 0.77 eV off, or 0.43 without Cr on BN, which was 2.2 eV too low. Three more were stopped unfinished.", "properties": {"electron barrier": {"bar": "missed, with an error in a change of substrate of 0.63 eV, against a bar of 0.40 and 1.31 for predicting no change", "least_change_taken_as_resolved": "0.65 eV"}, "hole barrier": {"bar": "missed, with an error in a change of substrate of 0.80 eV, against a bar of 0.40 and 1.71 for predicting no change", "least_change_taken_as_resolved": "0.8 eV"}}, "failed": {"a barrier's change between two metals on one substrate": "an error of 0.44 eV, against a bar of 0.40 and 0.38 for predicting no change", "work of separation": "an error in a change of 1.04 J/m², against a bar of 0.45 and 0.54 for predicting no change"}}, "warnings": ["Nothing tests whether the two crystals would react, or whether this interface could be grown. Other faces, endings or oxygen contents can give very different values."], "caution": "Some of these results are doubtful; see the notes after them.", "substrate": {"formula": "V2O5", "space_group": "P2_1/m", "lattice_lengths_A": [6.248, 3.549, 6.996], "face": "(001)", "cells_in_the_ending": 1, "outer_planes_before_relaxing": "O, VO at 1.5 Å, O₂ at 2.2 Å, V at 2.8 Å", "hse06_gap_eV": 2.83, "spin_orbit_coupling_included": false, "bare_ionisation_energy_eV": 9.77, "bare_electron_affinity_eV": 6.94}, "film": {"formula": "Ta2GaC", "space_group": "P6_3/mmc", "lattice_lengths_A": [3.097, 3.097, 13.534], "face": "(0001)", "cells_in_the_ending": 1, "outer_planes_before_relaxing": "Ta, C at 1.2 Å, Ta at 2.5 Å", "bare_work_function_eV": 5.08}, "fit": "8 cells of Ta₂GaC(0001) on 3 of V₂O₅(001), with [11-20] along [100], in 66.5 Å² and 190 atoms; the film is strained by +0.9% and −0.7% in the plane and +0.0% along its normal", "values": {"electron_barrier_eV": 0.23, "hole_barrier_eV": 2.6, "work_of_separation_J_per_m2": 4.0, "shortest_distance_across_A": 1.97, "interface_dipole_eV": -2.09}, "standard_errors": {"electron_barrier_eV": 0.2, "hole_barrier_eV": 0.2}, "definitions": {"electron_barrier_eV": "The substrate's conduction edge less the Fermi level.", "hole_barrier_eV": "The Fermi level less the substrate's valence edge.", "work_of_separation_J_per_m2": "The energy to part the interface into two relaxed slabs, with the film still strained.", "shortest_distance_across_A": "The shortest distance between an atom of the substrate and one of the film.", "interface_dipole_eV": "How far joining raises the film's levels against the substrate's, from where a common vacuum level puts them.", "standard_errors": "Rough allowances for tied endings, a field in a slab or charge in r²SCAN's bands. They aren't statistical, and leave out the method's own error."}, "search": ["the learned potential PET-MAD, with D3's dispersion, relaxed 32 placings of 2 pairs of endings, and has a work of separation of 4.22 J/m² for this one", "V₂O₅ ends, before relaxing and in one cell of its face, in O, VO at 1.5 Å, O₂ at 2.2 Å, V at 2.8 Å", "Ta₂GaC ends, before relaxing and in one cell of its face, in Ta, C at 1.2 Å, Ta at 2.5 Å"], "other_endings": [], "bonding": "shortest distance across 1.97 Å (Ta–O, the film's atom first); contacts within 1.17 times their covalent radii and 0.7 Å of both atoms' shortest: Ta–O 28.6 per nm² at 1.97–2.45 Å", "structure": {"cell_A": [[0.0, 6.248, 0.0], [-10.647, 0.0, 0.0], [0.0, 0.0, 48.0]], "symbols": "O O V O O V O O V O O V O O O O V O O V O O V O O V O O O O V O O V O O V O O V O O O O V O O V O O V O O V O O O O V O O V O O V O O V O O O O V O O V O O V O O V O O O O V O O V O O V O O V O O O O V O O V O O V O O V O O O O V O O V O O V O O V O O Ga Ta C Ta Ga Ta C Ta Ga Ta C Ta Ga Ta C Ta Ga Ta C Ta Ga Ta C Ta Ga Ta C Ta Ga Ta C Ta Ga Ta C Ta Ga Ta C Ta Ga Ta C Ta Ga Ta C Ta Ga Ta C Ta Ga Ta C Ta Ga Ta C Ta Ga Ta C Ta", "substrate_atoms": 126, "positions_from_the_learned_potential_A": [[-4.43, 1.88, 7.31], [-4.44, 5.88, 8.69], [-4.43, 1.48, 8.82], [-6.21, 1.51, 9.43], [-4.44, 3.38, 9.56], [-4.44, 4.91, 10.11], [-6.21, 5.21, 10.57], [-4.44, 0.82, 11.06], [-6.21, 1.13, 11.5], [-6.21, 2.66, 12.03], [-4.44, 4.53, 12.2], [-6.21, 4.57, 12.81], [-6.21, 0.15, 12.93], [-4.44, 1.95, 14.3], [-6.21, 4.15, 14.31], [-4.44, 5.95, 15.68], [-4.44, 1.55, 15.83], [-6.21, 1.56, 16.43], [-4.44, 3.43, 16.58], [-4.44, 4.97, 17.11], [-6.21, 5.29, 17.59], [-4.44, 0.85, 18.03], [-6.21, 1.16, 18.5], [-6.21, 2.71, 19.03], [-4.44, 4.58, 19.18], [-6.21, 4.58, 19.78], [-6.21, 0.19, 19.93], [-4.44, 1.99, 21.3], [-6.21, 4.18, 21.31], [-4.48, 6.03, 22.73], [-4.49, 1.75, 22.83], [-6.18, 1.59, 23.6], [-4.44, 3.49, 23.59], [-4.46, 5.08, 24.07], [-6.1, 5.16, 24.91], [-4.41, 0.64, 25.28], [-6.16, 1.16, 25.57], [-5.93, 2.71, 26.16], [-4.43, 4.42, 27.98], [-6.33, 4.45, 26.9], [-6.04, 0.14, 27.21], [-7.24, 3.05, 28.25], [-0.88, 1.88, 7.31], [-0.89, 5.88, 8.69], [-0.89, 1.48, 8.82], [-2.66, 1.51, 9.43], [-0.89, 3.38, 9.56], [-0.89, 4.91, 10.11], [-2.66, 5.21, 10.57], [-0.89, 0.82, 11.06], [-2.67, 1.13, 11.5], [-2.66, 2.66, 12.03], [-0.89, 4.53, 12.2], [-2.66, 4.57, 12.81], [-2.66, 0.15, 12.93], [-0.89, 1.95, 14.3], [-2.66, 4.15, 14.31], [-0.89, 5.95, 15.68], [-0.89, 1.55, 15.83], [-2.66, 1.56, 16.43], [-0.89, 3.43, 16.58], [-0.89, 4.97, 17.11], [-2.66, 5.29, 17.59], [-0.89, 0.85, 18.03], [-2.66, 1.16, 18.5], [-2.66, 2.71, 19.03], [-0.89, 4.58, 19.18], [-2.66, 4.58, 19.78], [-2.66, 0.19, 19.93], [-0.89, 1.99, 21.3], [-2.66, 4.18, 21.31], [-0.99, 6.01, 22.88], [-0.89, 1.65, 22.81], [-2.7, 1.57, 23.46], [-0.92, 3.4, 23.63], [-0.97, 4.95, 24.2], [-2.78, 5.23, 24.88], [-0.92, 0.82, 25.39], [-2.69, 1.15, 25.23], [-2.94, 2.69, 25.92], [-0.96, 4.49, 26.25], [-2.63, 4.25, 26.7], [-1.98, 6.12, 28.19], [-1.95, 3.01, 28.23], [-7.98, 1.88, 7.31], [-7.99, 5.88, 8.69], [-7.98, 1.48, 8.82], [-9.76, 1.51, 9.43], [-7.99, 3.38, 9.56], [-7.99, 4.91, 10.11], [-9.76, 5.21, 10.57], [-7.99, 0.82, 11.06], [-9.76, 1.13, 11.5], [-9.76, 2.66, 12.03], [-7.99, 4.53, 12.2], [-9.76, 4.57, 12.81], [-9.76, 0.15, 12.93], [-7.99, 1.95, 14.3], [-9.76, 4.15, 14.31], [-7.99, 5.95, 15.68], [-7.99, 1.55, 15.83], [-9.76, 1.56, 16.43], [-7.99, 3.43, 16.58], [-7.99, 4.97, 17.11], [-9.76, 5.29, 17.59], [-7.99, 0.85, 18.03], [-9.76, 1.16, 18.5], [-9.76, 2.71, 19.03], [-7.99, 4.58, 19.18], [-9.76, 4.58, 19.78], [-9.76, 0.19, 19.93], [-7.99, 1.99, 21.3], [-9.76, 4.18, 21.31], [-7.84, 6.01, 22.91], [-7.93, 1.67, 22.82], [-9.73, 1.52, 23.43], [-7.95, 3.43, 23.65], [-7.89, 4.97, 24.23], [-9.76, 5.35, 24.65], [-7.96, 0.88, 25.43], [-9.75, 1.1, 25.23], [-9.76, 2.74, 25.83], [-8.0, 4.63, 26.31], [-9.8, 4.37, 26.27], [-9.9, 1.4, 28.23], [-9.88, 4.55, 28.2], [-9.89, 4.55, 40.69], [-0.14, 6.12, 38.56], [-1.02, 4.56, 37.33], [-9.89, 4.56, 36.07], [-0.11, 6.12, 33.92], [-9.89, 4.56, 31.77], [-1.03, 4.55, 30.59], [-0.14, 6.13, 29.34], [-7.23, 2.99, 40.69], [-8.12, 4.56, 38.56], [-9.0, 2.99, 37.33], [-7.23, 2.99, 36.07], [-8.09, 4.56, 33.92], [-7.21, 2.99, 31.76], [-8.98, 3.0, 30.55], [-8.09, 4.59, 29.38], [-9.89, 1.43, 40.69], [-0.14, 2.99, 38.56], [-1.02, 1.43, 37.33], [-9.89, 1.43, 36.07], [-0.11, 2.99, 33.92], [-9.89, 1.43, 31.77], [-1.05, 1.43, 30.58], [-0.16, 2.97, 29.36], [-7.23, 6.12, 40.69], [-8.12, 1.43, 38.56], [-9.0, 6.12, 37.33], [-7.23, 6.12, 36.07], [-8.09, 1.43, 33.92], [-7.22, 6.13, 31.74], [-9.02, 6.14, 30.59], [-8.13, 1.45, 29.34], [-4.57, 4.55, 40.69], [-5.46, 6.12, 38.56], [-6.34, 4.56, 37.33], [-4.57, 4.56, 36.07], [-5.43, 6.12, 33.92], [-4.57, 4.56, 31.79], [-6.28, 4.56, 30.54], [-5.54, 6.13, 29.14], [-1.9, 2.99, 40.69], [-2.8, 4.56, 38.56], [-3.68, 2.99, 37.33], [-1.9, 2.99, 36.07], [-2.77, 4.56, 33.92], [-1.91, 3.0, 31.79], [-3.67, 2.99, 30.62], [-2.81, 4.56, 29.41], [-4.57, 1.43, 40.69], [-5.46, 2.99, 38.56], [-6.34, 1.43, 37.33], [-4.57, 1.43, 36.07], [-5.43, 2.99, 33.92], [-4.58, 1.42, 31.77], [-6.32, 1.42, 30.53], [-5.42, 2.98, 29.35], [-1.9, 6.12, 40.69], [-2.8, 1.43, 38.56], [-3.68, 6.12, 37.33], [-1.9, 6.12, 36.07], [-2.77, 1.43, 33.92], [-1.92, 6.12, 31.77], [-3.76, 6.11, 30.55], [-2.82, 1.42, 29.37]], "relaxed_positions_A": [[-4.43, 1.88, 7.31], [-4.44, 5.88, 8.69], [-4.43, 1.48, 8.82], [-6.21, 1.51, 9.43], [-4.44, 3.38, 9.56], [-4.44, 4.91, 10.11], [-6.21, 5.21, 10.57], [-4.44, 0.82, 11.06], [-6.21, 1.13, 11.5], [-6.21, 2.66, 12.03], [-4.44, 4.53, 12.2], [-6.21, 4.57, 12.81], [-6.21, 0.15, 12.93], [-4.44, 1.95, 14.3], [-6.21, 4.15, 14.31], [-4.44, 5.95, 15.68], [-4.44, 1.55, 15.83], [-6.21, 1.56, 16.43], [-4.44, 3.43, 16.58], [-4.44, 4.97, 17.11], [-6.21, 5.29, 17.59], [-4.44, 0.85, 18.03], [-6.21, 1.16, 18.5], [-6.21, 2.71, 19.03], [-4.44, 4.58, 19.18], [-6.21, 4.58, 19.78], [-6.21, 0.19, 19.93], [-4.44, 1.99, 21.3], [-6.21, 4.18, 21.31], [-4.48, 6.0, 22.74], [-4.48, 1.73, 22.83], [-6.19, 1.53, 23.62], [-4.45, 3.45, 23.57], [-4.47, 5.05, 24.08], [-6.13, 5.13, 24.94], [-4.4, 0.58, 25.28], [-6.15, 1.09, 25.55], [-5.95, 2.66, 26.15], [-4.32, 4.31, 27.99], [-6.31, 4.36, 26.93], [-5.97, 0.07, 27.25], [-7.24, 2.97, 28.28], [-0.88, 1.88, 7.31], [-0.89, 5.88, 8.69], [-0.89, 1.48, 8.82], [-2.66, 1.51, 9.43], [-0.89, 3.38, 9.56], [-0.89, 4.91, 10.11], [-2.66, 5.21, 10.57], [-0.89, 0.82, 11.06], [-2.67, 1.13, 11.5], [-2.66, 2.66, 12.03], [-0.89, 4.53, 12.2], [-2.66, 4.57, 12.81], [-2.66, 0.15, 12.93], [-0.89, 1.95, 14.3], [-2.66, 4.15, 14.31], [-0.89, 5.95, 15.68], [-0.89, 1.55, 15.83], [-2.66, 1.56, 16.43], [-0.89, 3.43, 16.58], [-0.89, 4.97, 17.11], [-2.66, 5.29, 17.59], [-0.89, 0.85, 18.03], [-2.66, 1.16, 18.5], [-2.66, 2.71, 19.03], [-0.89, 4.58, 19.18], [-2.66, 4.58, 19.78], [-2.66, 0.19, 19.93], [-0.89, 1.99, 21.3], [-2.66, 4.18, 21.31], [-0.97, 5.99, 22.9], [-0.89, 1.68, 22.81], [-2.7, 1.51, 23.47], [-0.91, 3.39, 23.61], [-0.97, 4.95, 24.21], [-2.78, 5.13, 24.89], [-0.91, 0.7, 25.44], [-2.67, 1.06, 25.23], [-2.91, 2.62, 25.92], [-0.96, 4.4, 26.28], [-2.66, 4.16, 26.67], [-1.97, 6.06, 28.27], [-1.95, 2.98, 28.28], [-7.98, 1.88, 7.31], [-7.99, 5.88, 8.69], [-7.98, 1.48, 8.82], [-9.76, 1.51, 9.43], [-7.99, 3.38, 9.56], [-7.99, 4.91, 10.11], [-9.76, 5.21, 10.57], [-7.99, 0.82, 11.06], [-9.76, 1.13, 11.5], [-9.76, 2.66, 12.03], [-7.99, 4.53, 12.2], [-9.76, 4.57, 12.81], [-9.76, 0.15, 12.93], [-7.99, 1.95, 14.3], [-9.76, 4.15, 14.31], [-7.99, 5.95, 15.68], [-7.99, 1.55, 15.83], [-9.76, 1.56, 16.43], [-7.99, 3.43, 16.58], [-7.99, 4.97, 17.11], [-9.76, 5.29, 17.59], [-7.99, 0.85, 18.03], [-9.76, 1.16, 18.5], [-9.76, 2.71, 19.03], [-7.99, 4.58, 19.18], [-9.76, 4.58, 19.78], [-9.76, 0.19, 19.93], [-7.99, 1.99, 21.3], [-9.76, 4.18, 21.31], [-7.86, 6.0, 22.92], [-7.94, 1.7, 22.83], [-9.73, 1.46, 23.47], [-7.94, 3.43, 23.64], [-7.89, 4.98, 24.23], [-9.75, 5.23, 24.72], [-7.97, 0.75, 25.46], [-9.75, 1.08, 25.25], [-9.75, 2.66, 25.93], [-8.0, 4.54, 26.41], [-9.79, 4.3, 26.35], [-9.92, 1.34, 28.3], [-9.91, 4.53, 28.27], [-9.9, 4.5, 40.78], [-0.15, 6.07, 38.65], [-1.03, 4.51, 37.42], [-9.9, 4.51, 36.16], [-0.12, 6.07, 34.01], [-9.88, 4.51, 31.84], [-1.02, 4.51, 30.66], [-0.14, 6.09, 29.44], [-7.24, 2.94, 40.78], [-8.13, 4.51, 38.65], [-9.01, 2.94, 37.42], [-7.24, 2.94, 36.16], [-8.1, 4.51, 34.01], [-7.21, 2.94, 31.83], [-8.97, 2.95, 30.6], [-8.09, 4.55, 29.43], [-9.9, 1.38, 40.78], [-0.15, 2.94, 38.65], [-1.03, 1.38, 37.42], [-9.9, 1.38, 36.16], [-0.12, 2.94, 34.01], [-9.89, 1.39, 31.83], [-1.07, 1.38, 30.64], [-0.15, 2.91, 29.46], [-7.24, 6.07, 40.78], [-8.13, 1.38, 38.65], [-9.01, 6.07, 37.42], [-7.24, 6.07, 36.16], [-8.1, 1.38, 34.01], [-7.19, 6.07, 31.81], [-9.0, 6.09, 30.65], [-8.13, 1.4, 29.41], [-4.58, 4.5, 40.78], [-5.47, 6.07, 38.65], [-6.35, 4.51, 37.42], [-4.58, 4.51, 36.16], [-5.44, 6.07, 34.01], [-4.57, 4.52, 31.84], [-6.29, 4.5, 30.59], [-5.56, 6.07, 29.16], [-1.91, 2.94, 40.78], [-2.81, 4.51, 38.65], [-3.69, 2.94, 37.42], [-1.91, 2.94, 36.16], [-2.78, 4.51, 34.01], [-1.91, 2.94, 31.86], [-3.68, 2.93, 30.66], [-2.79, 4.51, 29.49], [-4.58, 1.38, 40.78], [-5.47, 2.94, 38.65], [-6.35, 1.38, 37.42], [-4.58, 1.38, 36.16], [-5.44, 2.94, 34.01], [-4.58, 1.36, 31.82], [-6.31, 1.38, 30.56], [-5.43, 2.96, 29.38], [-1.91, 6.07, 40.78], [-2.81, 1.38, 38.65], [-3.69, 6.07, 37.42], [-1.91, 6.07, 36.16], [-2.78, 1.38, 34.01], [-1.91, 6.07, 31.86], [-3.75, 6.08, 30.59], [-2.82, 1.36, 29.43]], "largest_force_eV_per_A": 0.047}, "notes_on_the_results": {"known_limit": "The crystals have begun to react or mix, which the values include, where atoms have lost at least half of their shortest bonds to their own crystal and are bonded to the other: 4 O of V₂O₅ (from V to Ta). Against measurements of liquid metals on crystals with a gap, this method's works of separation did worse than predicting no change. They are those of ideal, clean faces, and can be many times the measured ones, above all on diamond, SiC and nitrides.", "warnings": ["The Fermi level has reached r²SCAN's own conduction band, whose carriers hold it back, so the barriers are less sure. The edges are read just behind the relaxed atoms.", "The interface has rearranged, moving an atom of O in V₂O₅ by 1.8 Å. The work includes that, and another search could end elsewhere."]}, "run_times": ["structure search with the learned potential PET-MAD and D3 (190 atoms): 640 s on 16 vCPUs (AMD EPYC).", "r²SCAN+rVV10 potentials and edges of a bulk crystal in our DFT code (14 atoms): 6 s on 16 vCPUs (AMD EPYC).", "HSE06 band edges of a bulk crystal in our DFT code (14 atoms): 11 s on 16 vCPUs (AMD EPYC).", "r²SCAN+rVV10 relaxation of a slab in our DFT code, 3 runs (64 to 190 atoms): 82 to 1,412 s each on 16 vCPUs (AMD EPYC).", "r²SCAN+rVV10 single point of a slab in our DFT code (190 atoms): 445 s on 60 vCPUs (AMD EPYC).", "r²SCAN+rVV10 single point of a slab in our DFT code, 2 runs (64 to 126 atoms): 74 to 230 s each on 16 vCPUs (AMD EPYC, Intel Xeon)."]}